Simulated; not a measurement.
{"series": "Ordered monolayers: R = 11-hydroxyundecyl; bare Al(111); 4.15 molecules per nm²", "what_changes": "the head", "about": "These values are gathered from the members' own records, and the series may have further members that aren't given here. A pair of members is compared in the methods that have both. The methods disagree on it if two put it in opposite orders, each by more than any stated margin, and it's otherwise too close to tell if one is within that margin. Signs are counted likewise. A percentage is null where the mean size is within the margin. Agreement between methods doesn't show that they're right.", "quantities": [{"quantity": "the energy of the equation, per molecule, in eV", "methods_and_checks": ["Plane-wave PAW DFT in VASP 6.6.1, at 0 K with no vibrations. rev-vdW-DF2 relaxed the structures, and r²SCAN+rVV10, optB88-vdW and BEEF-vdW are single points on those. This slab is thin: in single points with six more planes, three layers bound 0.05 to 0.14 eV (3 to 4%) more weakly, and their changes of work function were up to 0.1 eV (8%) more negative. These calculations missed our marks against measured monolayers, as their changes of work function are off by 69 to 87%, mostly too negative, and their energies are unchecked. A second, harder search of 55 random layers found a packing over 0.1 eV lower for 3 of them, by up to 0.3 eV (16%). It moved their changes of work function, which depend strongly on the packing, by about 0.14 eV (12%) on average, and by up to 1.6 eV."], "members": [{"member": "R–COOH → RCOO* + ½ H₂", "rev-vdW-DF2": -2.69, "r²SCAN+rVV10": -2.68, "optB88-vdW": -3.22, "BEEF-vdW": -2.41}, {"member": "R–PO(OH)₂ → RPO₃H* + ½ H₂", "rev-vdW-DF2": -3.43, "r²SCAN+rVV10": -3.44, "optB88-vdW": -4.0, "BEEF-vdW": -3.04}, {"member": "R–SH → RS* + ½ H₂", "rev-vdW-DF2": -2.16, "r²SCAN+rVV10": -2.09, "optB88-vdW": -2.57, "BEEF-vdW": -1.83}], "agreement": {"margin": 0.1, "all methods": {"on_each_member's_sign": {"agree": 3, "disagree": 0}, "on_each_pair's_order": {"agree": 3, "disagree": 0}}, "r²SCAN+rVV10 against rev-vdW-DF2": {"on_each_member's_sign": {"agree": 3, "disagree": 0}, "on_each_pair's_order": {"agree": 3, "disagree": 0}, "mean_difference": 0.0233, "mean_absolute_difference_as_percent_of_the_mean_size": 1.1, "mean_absolute_difference_in_changes_between_members_as_percent_of_their_mean_size": 6.3}, "optB88-vdW against rev-vdW-DF2": {"on_each_member's_sign": {"agree": 3, "disagree": 0}, "on_each_pair's_order": {"agree": 3, "disagree": 0}, "mean_difference": -0.503, "mean_absolute_difference_as_percent_of_the_mean_size": 18.2, "mean_absolute_difference_in_changes_between_members_as_percent_of_their_mean_size": 12.6}, "BEEF-vdW against rev-vdW-DF2": {"on_each_member's_sign": {"agree": 3, "disagree": 0}, "on_each_pair's_order": {"agree": 3, "disagree": 0}, "mean_difference": 0.333, "mean_absolute_difference_as_percent_of_the_mean_size": 12.1, "mean_absolute_difference_in_changes_between_members_as_percent_of_their_mean_size": 8.7}}}, {"quantity": "the change of work function, in eV", "methods_and_checks": ["Plane-wave PAW DFT in VASP 6.6.1, at 0 K with no vibrations. rev-vdW-DF2 relaxed the structures, and r²SCAN+rVV10, optB88-vdW and BEEF-vdW are single points on those. This slab is thin: in single points with six more planes, three layers bound 0.05 to 0.14 eV (3 to 4%) more weakly, and their changes of work function were up to 0.1 eV (8%) more negative. These calculations missed our marks against measured monolayers, as their changes of work function are off by 69 to 87%, mostly too negative, and their energies are unchecked. A second, harder search of 55 random layers found a packing over 0.1 eV lower for 3 of them, by up to 0.3 eV (16%). It moved their changes of work function, which depend strongly on the packing, by about 0.14 eV (12%) on average, and by up to 1.6 eV."], "members": [{"member": "R–COOH → RCOO* + ½ H₂", "rev-vdW-DF2": -2.27, "r²SCAN+rVV10": -2.42, "optB88-vdW": -2.22, "BEEF-vdW": -2.17}, {"member": "R–PO(OH)₂ → RPO₃H* + ½ H₂", "rev-vdW-DF2": -1.87, "r²SCAN+rVV10": -1.99, "optB88-vdW": -1.83, "BEEF-vdW": -1.78}, {"member": "R–SH → RS* + ½ H₂", "rev-vdW-DF2": -0.99, "r²SCAN+rVV10": -1.08, "optB88-vdW": -0.92, "BEEF-vdW": -0.89}], "agreement": {"margin": 0.3, "all methods": {"on_each_member's_sign": {"agree": 3, "disagree": 0}, "on_each_pair's_order": {"agree": 3, "disagree": 0}}, "r²SCAN+rVV10 against rev-vdW-DF2": {"on_each_member's_sign": {"agree": 3, "disagree": 0}, "on_each_pair's_order": {"agree": 3, "disagree": 0}, "mean_difference": -0.12, "mean_absolute_difference_as_percent_of_the_mean_size": 7.0, "mean_absolute_difference_in_changes_between_members_as_percent_of_their_mean_size": 4.7}, "optB88-vdW against rev-vdW-DF2": {"on_each_member's_sign": {"agree": 3, "disagree": 0}, "on_each_pair's_order": {"agree": 3, "disagree": 0}, "mean_difference": 0.0533, "mean_absolute_difference_as_percent_of_the_mean_size": 3.1, "mean_absolute_difference_in_changes_between_members_as_percent_of_their_mean_size": 2.3}, "BEEF-vdW against rev-vdW-DF2": {"on_each_member's_sign": {"agree": 3, "disagree": 0}, "on_each_pair's_order": {"agree": 3, "disagree": 0}, "mean_difference": 0.0967, "mean_absolute_difference_as_percent_of_the_mean_size": 5.7, "mean_absolute_difference_in_changes_between_members_as_percent_of_their_mean_size": 0.8}}}]}